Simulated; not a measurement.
{"formula": "Na3LiRuO5", "space_group": "P-1", "property": "orbital make-up of the electronic states", "method": {"name": "r²SCAN, with Löwdin's projections of the states", "program": "our DFT code", "known_error": "In our tests on 61 crystals, our DFT code and VASP agreed within 0.05 eV on a centre and 1 point on a share nine times in ten, but another choice of orbitals often changes a share by 10 to 60% of itself, and typically moves a centre by 0.1 eV, or by 0.3 for an early metal's d and 0.7 for a metal's p."}, "notes": ["Our DFT code projects the states on free atoms' orbitals, made orthogonal by Löwdin's method, and our own script averages over energy, so counts and shares are approximate.", "A shell's centre is the mean energy of the middle 80% of its filled states, over all its element's atoms, and its marks are the means around their 10% and 90% points. Its count includes its share of the bonds, so a formally empty shell has one too.", "What a shell has below the lowest energy that is counted, as in the 2s bands of N, O and F, is left out, so its count can be short.", "Energies are from the valence-band top, and states are counted down to −12 eV. A shell may have gaps between its marks, so its centre is a mean and needn't be a level. Weight in a distant band can pull a mark far out, and the centre too.", "The shares of the highest filled and the lowest empty state are means over any states that are degenerate with them. Those within 0.3 eV can differ, since a flatter band nearby can outweigh that state.", "The rest of the states lies in shells that aren't named, such as most elements' outer s, or in no orbital, as between the atoms. Most metals' empty p shells aren't projected on, so their neighbours' counts and shares take in part of that weight.", "The remaining notes are on the crystal's structure and ground state.", "r²SCAN can choose the wrong magnetic order, or give one to a crystal that really has none."], "caution": "The crystal's structure or ground state is in some doubt; see the notes after the results.", "structure": {"cell": {"a": 5.607, "b": 6.003, "c": 7.286, "alpha": 76.65, "beta": 72.33, "gamma": 72.9}, "sites": [["Na", "2i", 0.017, 0.2462, 0.497], ["Na", "2i", 0.1768, 0.0537, 0.1083], ["Na", "2i", 0.1994, 0.5497, 0.1049], ["Li", "2i", 0.3918, 0.8601, 0.6628], ["Ru", "2i", 0.3999, 0.341, 0.7026], ["O", "2i", 0.1506, 0.1561, 0.7809], ["O", "2i", 0.151, 0.6186, 0.771], ["O", "2i", 0.3461, 0.9194, 0.395], ["O", "2i", 0.3467, 0.4454, 0.4239], ["O", "2i", 0.4837, 0.2687, 0.9364]], "relaxed_in": "r²SCAN", "starting_structure": "a guess, made by putting other elements into another crystal's structure, and relaxing or resizing it with learned potentials"}, "values": {"filled_shells": {"Ru 4d": {"electrons_per_atom": 5.4, "centre_eV": -4.76, "lower_mark_eV": -5.9, "upper_mark_eV": -0.5}, "O 2p": {"electrons_per_atom": 5.0, "centre_eV": -2.59, "lower_mark_eV": -5.4, "upper_mark_eV": -1.0}}, "shares_within_0.3_eV_of_the_valence_band_top_percent": {"O 2p": 56, "Ru 4d": 39, "the rest": 5}, "shares_within_0.3_eV_of_the_conduction_band_bottom_percent": {"O 2p": 55, "Ru 4d": 40, "the rest": 4}, "shares_of_the_highest_filled_state_percent": {"O 2p": 59, "Ru 4d": 37, "the rest": 4}, "shares_of_the_lowest_empty_state_percent": {"O 2p": 53, "Ru 4d": 42, "the rest": 5}}, "ground_state": {"method": "r²SCAN", "program": "our DFT code", "energy_above_hull_meV_per_atom": 0, "magnetic_order": "antiferromagnetic"}, "notes_on_the_results": {"notes": ["The remaining notes are on the crystal's structure and ground state.", "Without a U, the gap in r²SCAN of a compound with moments on an open d shell can be several times too narrow.", "The ground state leaves out spin–orbit coupling, which is strong on Ru, and can change or remove the moments, and with them the order and any gap."]}, "run_times": {"this_property": ["Our DFT code, r²SCAN single point with density of states (40 atoms, 100 k-points, 448-point k-mesh for the density of states, spin-polarised): 10 min on 16 vCPUs (Intel Xeon)."]}}